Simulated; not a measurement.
{"what": "One Ar atom of 50 eV hits bare Si₀.₅Ge₀.₅(100), with buckled dimers (p(2×2)), along the normal, as an ion from a plasma would", "aimed_at": "a point 0.1 Å from the highest atom, which is Ge", "series": "Other records change one of the energy, the projectile, the angle, the aim and the surface.", "method": "Born–Oppenheimer dynamics on r²SCAN forces from plane-wave PAW DFT in VASP, at a cutoff of 400 eV, with the PAW files Si_GW, Ge_d, H_GW and Ar_GW, the Γ point, Gaussian smearing of 0.08 eV and no dipole correction. Our script moved the atoms by velocity Verlet, with a varying time step. The slab was relaxed in r²SCAN, to forces of 0.04 eV/Å, and starts at rest, with no thermal or zero-point motion. The Ar arrives as a neutral atom with 50 eV far from the surface, and stands for an ion that has been neutralised on its way in. The atoms at the slab's back are on weak springs, with friction and a mass of at least 16 daltons, so that they take up the shock as a deep solid would. Atoms over 6.3 Å to the side of the first contact have a weaker friction, which takes up what would have spread sideways, unless the projectile has touched them or they're off their sites. Spin-polarised states are tried as atoms come loose. They're also tried every 70 steps while a bond is broken. If a trial's state is lower, and the atom or group that gains the moment is loose, that gets the difference back as motion, having been pulled back by too high a state. Otherwise the difference is lost. Whatever comes clear of the slab is taken out of the cell, and its energy is corrected for the rest of its way by calculating it and the slab apart. The run ends 60 fs after the last atom had 1 eV or was on its way out, or at a limit of time or steps. It goes on for up to 510 fs after the hardest collision while a halogen, or a projectile heavier than He, is driven in and most of the energy is potential, since it may then rebound. If a bond has changed, an atom other than H is over 2 Å from its place, or the slab has gained or lost an atom, it's then relaxed with its back held, which is a sudden quench.", "surface": "The slab was cut from the bulk crystal, with 7 atomic layers and an H-capped back. The lowest 2 layers and their H are held. The alloy is one random arrangement, with each layer half Ge and every dimer Si–Ge, whereas Ge gathers at a real face. For this impact it was repeated sideways, to 2 times the area. The cell is Ge₅₆Si₅₆H₃₂, over 245 Å², and 9.5 Å thick. Here only 64 atoms count as its back, and the rest are free.", "known_errors": "This is one trajectory, and no yield or mean. The first collision changes smoothly with the aim and the energy, but what leaves and what damage stays can change wholly with a shift of a few tenths of an Å, as a real surface's vibrations would bring. The surface is undamaged, where one under a plasma is soon disordered. The electrons stay in their ground state, so an ion's neutralisation energy and any heating of the electrons are left out. The usual cells' sizes and frictions were tested with the learned potential NEP89 and a ZBL repulsion, on 780 impacts of Ar at 25 to 75 eV on 13 surfaces, against cells of about 800 to 1,500 atoms, which for the amorphous ones were wider but no deeper. The projectile's fate was the same in 97%, and the energy that it kept differed by a mean 0.4% of the impact's. Where either cell lost an atom off its top, both lost as many in about 70%. The counts of broken bonds differed by 28% of their mean. This sort of impact hasn't been checked against measurements.", "depths": "Depths count down from the host's top, which is the highest atom of its own elements in the slab at rest, outside any loose molecule, and are negative above that. Bonds are judged by distance.", "first_atoms_near_the_line_of_flight_in_r²SCAN": [{"atom": "Ge", "depth_Å": 0.0, "off_the_line_by_Å": 0.09, "bonded_to": "2 Ge and 1 Si", "its_shortest_bond_Å": 2.46, "Bader_charge_e": 0.07}, {"atom": "Ge", "depth_Å": 1.72, "off_the_line_by_Å": 1.84, "bonded_to": "1 Ge and 3 Si", "its_shortest_bond_Å": 2.38, "Bader_charge_e": -0.32}, {"atom": "Si", "depth_Å": 4.48, "off_the_line_by_Å": 1.29, "bonded_to": "3 Ge and 1 Si", "its_shortest_bond_Å": 2.32, "Bader_charge_e": 0.34}, {"atom": "Ge", "depth_Å": 5.75, "off_the_line_by_Å": 0.78, "bonded_to": "2 Ge and 2 Si", "its_shortest_bond_Å": 2.36, "Bader_charge_e": -0.23}], "outcome_in_r²SCAN": "The Ar is reflected, and keeps 4.25 eV (8.5% of its energy). Knocked out through the back: Ge and Ge. The impact reaches the slab's back, so the slab wasn't relaxed.", "the_trajectory_in_r²SCAN": {"fs": 466, "steps": 208, "the_projectile's_greatest_depth_Å": -1.11, "its_closest_approaches_Å": {"Ge": 1.31, "Si": 3.11}, "falls_to_a_lower_electronic_state": ["0.05 eV at 93 fs", "0.21 eV at 293 fs, of which 0.21 went back into motion"], "what_came_clear": [{"what": "Ar", "through": "the top", "clear_after_fs": 51, "kinetic_energy_far_away_eV": 4.25, "degrees_from_the_normal": 21, "turned_by_degrees": 159, "cost_of_the_rest_of_its_way_when_taken_out_eV": 0.02}, {"what": "Ge", "through": "the back", "clear_after_fs": 319, "from_depths_Å": [5.8], "kinetic_energy_far_away_eV": 6.51, "degrees_from_the_normal": 49, "cost_of_the_rest_of_its_way_when_taken_out_eV": 0.21}, {"what": "Ge", "through": "the back", "clear_after_fs": 382, "from_depths_Å": [5.8], "kinetic_energy_far_away_eV": 1.65, "degrees_from_the_normal": 28, "cost_of_the_rest_of_its_way_when_taken_out_eV": 0.07}], "greatest_kinetic_energy_of_one_of_the_slab's_atoms_eV": {"Si": {"in_the_trajectory": 11.75, "from_a_head-on_collision_of_two_free_atoms": 48.48}, "Ge": {"in_the_trajectory": 43.13, "from_a_head-on_collision_of_two_free_atoms": 45.79}}, "where_the_energy_is_at_the_end_eV": {"the_motion_of_all_that_left": 12.41, "the_motion_of_all_that_stayed": 3.49, "potential_energy": 12.93, "taken_up_by_friction": 21.39, "lost_in_changes_of_electronic_state": 0.06, "lost_by_the_total's_error": -0.29}, "some_steps": {"columns": ["fs", "the projectile's depth, Å", "its kinetic energy, eV", "its nearest atom, Å", "the slab's kinetic energy, eV", "the potential energy, eV"], "rows": [[0.8, -3.87, 49.99, "Ge 3.87", 0.0, 0.0], [5.0, -3.22, 49.87, "Ge 3.22", 0.0, 0.13], [9.2, -2.57, 49.09, "Ge 2.57", 0.0, 0.92], [13.5, -1.92, 45.45, "Ge 1.93", 0.06, 4.49], [18.2, -1.29, 21.21, "Ge 1.36", 3.58, 25.26], [19.3, -1.19, 10.46, "Ge 1.31", 8.58, 31.35], [33.7, -1.51, 4.15, "Ge 3.05", 43.34, 2.77], [47.3, -2.09, 4.27, "Si 4.13", 39.33, 6.63], [89.0, null, null, null, 33.43, 12.39], [466.4, null, null, null, 3.49, 12.93]]}}, "the_hardest_collision": {"about": "The step with the greatest force on the projectile, before anything had left. Its potential energy counts from the slab at rest and the projectile far away, and is a single point in each method on r²SCAN's structures. ", "fs": 19.3, "depth_Å": -1.19, "nearest_atom": "Ge", "distance_Å": 1.31, "r²SCAN_force_eV_per_Å": 125.3, "the_projectile's_kinetic_energy_eV": 10.46, "potential_energy_eV": {"r²SCAN": 31.35, "r²SCAN+rVV10": 31.2, "PBEsol": 30.41, "RPBE": 31.76}, "the_methods'_spread": "1.35 eV, which is 3% of the impact's energy"}, "starting_structure": {"about": "36 atoms at and beneath the first contact, relaxed in r²SCAN. All places are in Cartesian Å, with x and y from the aim, and z from the host's top. The line of flight crosses x = y = 0 at z = -0.04.", "cell": [[11.067, 11.067, 0.0], [-11.067, 11.067, 0.0], [0.0, 0.0, 23.5]], "r²SCAN_gap_on_these_k-points_eV": 0.59, "atoms": ["Ge -0.07 -0.04 0.00", "Ge -4.94 -1.30 -0.01", "Ge 6.13 -1.30 -0.01", "Ge 0.59 4.35 -0.07", "Ge 0.59 -6.72 -0.07", "Si 2.39 2.95 -0.92", "Si -3.12 -2.66 -0.94", "Si -1.87 1.35 -0.95", "Si 3.67 -4.19 -0.97", "Ge -4.02 0.54 -1.45", "Ge -0.96 -1.89 -1.46", "Ge 4.55 3.67 -1.48", "Si 1.58 -5.02 -1.54", "Si 1.58 6.05 -1.54", "Ge 1.63 0.84 -1.72", "Si -1.03 3.40 -1.74", "Si 4.50 -2.15 -1.75", "Si -3.92 -4.69 -1.75", "Ge 0.33 -3.45 -2.89", "Si -2.48 4.88 -2.92", "Ge -5.30 2.06 -2.92", "Ge 5.77 2.06 -2.92", "Si 3.08 -0.66 -2.97", "Ge -2.48 -0.66 -3.10", "Ge 3.03 4.87 -3.13", "Si 0.26 2.11 -3.23", "Si 1.71 -2.04 -4.30", "Ge -3.85 3.47 -4.31", "Ge -1.12 -4.81 -4.38", "Si 4.39 0.71 -4.41", "Si -1.08 0.70 -4.48", "Ge -3.92 -2.01 -4.57", "Ge 1.63 3.48 -4.58", "Ge 0.32 -0.71 -5.75", "Ge -2.48 2.09 -5.82", "Si 3.10 2.10 -5.85"]}, "run_times": ["r²SCAN relaxation in VASP (144 atoms): 4,425 s on 32 vCPUs (AMD EPYC).", "single points of a free atom or molecule in VASP, in several spin states (r²SCAN), 2 runs (1 atoms): 32 to 35 s each on 16 vCPUs (AMD EPYC).", "a leg of a r²SCAN trajectory in VASP, 10 runs (145 atoms): 2,453 to 12,479 s each on 32 vCPUs (AMD EPYC, Intel Xeon).", "single points in VASP (r²SCAN, r²SCAN+rVV10, PBEsol, RPBE), 2 runs (144 to 145 atoms): 644 to 1,728 s each on 32 vCPUs (Intel Xeon).", "single points of a free atom or molecule in VASP, in several spin states (r²SCAN, r²SCAN+rVV10, PBEsol, RPBE) (1 atoms): 54 s on 16 vCPUs (AMD EPYC).", "r²SCAN single point in VASP, with Bader's charges by critic2 (144 atoms): 305 s on 32 vCPUs (AMD EPYC)."]}